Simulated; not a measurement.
{"formula": "Y2Mg7", "space_group": "Cmcm", "property": "plasma frequency and Fermi velocity", "method": {"name": "r²SCAN", "program": "The DFT code and BoltzTraP2 26.3.1", "known_error": "In our tests on 28 metals, its plasma frequencies missed the measured ones by 13% in the median and were mostly too high, most of all in the magnets Fe and FeSn, at 1.7 and 2.6 times the measured."}, "notes": ["BoltzTraP2 interpolated the bands from 11265 irreducible k-points. The sums over the Fermi surface are at 300 K, without spin–orbit coupling. The plasma frequency is Drude's, unscreened. All electrons are taken to have one mean free path λ, which isn't calculated. Correlations that make electrons heavier are left out."], "caution": "The crystal's structure or ground state is in some doubt; see the notes after the results.", "values": {"plasma_frequency_eV": 3.03, "rms_fermi_velocity_1e5_m_per_s": 3.94, "resistivity_times_mean_free_path_1e-16_ohm_m2": 22.9, "lowest_plasma_frequency_eV": 2.86, "highest_plasma_frequency_eV": 3.16, "resistivity_times_mean_free_path_along_best_axis_1e-16_ohm_m2": 22.7, "resistivity_times_mean_free_path_along_worst_axis_1e-16_ohm_m2": 23.2}, "structure": {"cell": {"a": 10.084, "b": 5.932, "c": 14.968}, "sites": [["Y", "8f", 0, 0.1622, 0.1241], ["Mg", "4c", 0, 0.6664, 0.25], ["Mg", "8g", 0.2482, 0.4136, 0.25], ["Mg", "16h", 0.1614, 0.3297, 0.5756]], "relaxed_in": "r²SCAN", "starting_structure": "a guess, made by putting other elements into another crystal's structure, and relaxing or resizing it with learned potentials"}, "ground_state": {"method": "r²SCAN", "program": "dft", "energy_above_hull_meV_per_atom": 0, "magnetic_order": "none"}, "notes_on_the_results": {"notes": ["The plasma frequency is 3.16 eV along b, 3.08 along a and 2.86 along c, with a root mean square of 3.03. On their own k-mesh, these sums have 0.56 states per eV and atom at the Fermi level.", "The resistivity times λ is 22.7 × 10⁻¹⁶ Ω m² along b, 22.8 along a and 23.2 along c, with a harmonic mean of 22.9.", "The remaining notes are on the crystal's structure and ground state.", "Learned potentials relaxed some other structures of this formula and put them higher, and DFT didn't calculate them, so one may still be lower."]}, "run_times": {"this_property": ["r²SCAN single point with band energies, 21 runs (18 atoms, 96 k-points): from 12 s (bands at 42 k-points) to 2.8 min (bands at 1,609 k-points) on 16 vCPUs, summing to 27 min.", "BoltzTraP2, band interpolation and Boltzmann transport, 5 runs (18 atoms, 10 bands): from 3 s (42 irreducible k-points) to 12 s (1,535 irreducible k-points) on 4 vCPUs (AMD EPYC), summing to 27 s.", "BoltzTraP2, band interpolation and Boltzmann transport, 2 runs (18 atoms, 10 bands): 54 s (4,135 irreducible k-points) and 9.8 min (11,265 irreducible k-points) on 32 vCPUs (AMD EPYC).", "Together these used 13 vCPU-hours."]}}